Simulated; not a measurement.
{"formula": "Zr3Mn3Ge2Si", "space_group": "P-62m", "property": "magnetocrystalline anisotropy and orbital moments", "method": {"name": "r²SCAN with spin–orbit coupling, in the projected form, by second variation, summed by tetrahedra, without the spins' canting", "program": "dft", "known_error": "On 20 ferromagnetic metals in our tests, given their measured structures and orders, it had the measured easy direction for 16 and the anisotropy constant within a factor of two for 10, but another order can reverse its sign. r²SCAN has no unique form for spins that can tilt. On 60 random magnets with small cells, in the DFT code but with smearing, older PAW data and coarser k-meshes, the spin–orbit part in its multicollinear form, which we trust less, differed from the projected form's by a median of 21%, and had the other sign for 6."}, "notes": ["The anisotropy is for 0 K, and includes the dipolar energy. We haven't tested the orbital moments against measurements.", "The remaining notes are on the crystal's structure and ground state.", "r²SCAN can give a metal moments that are too large, or that the real one lacks, and can choose the wrong order.", "r²SCAN's large moments on Mn made several metals' volumes over 5% too large in our tests."], "structure": {"cell": {"a": 6.766, "c": 3.806}, "sites": [["Zr", "3f", 0.4107, 0, 0], ["Mn", "3g", 0.762, 0, 0.5], ["Ge", "2d", "1/3", "2/3", 0.5], ["Si", "1a", 0, 0, 0]], "relaxed_in": "r²SCAN", "starting_structure": "a guess, made by putting other elements into another crystal's structure, and relaxing or resizing it with learned potentials"}, "values": {"anisotropy_constant_MJ_per_m3": -0.39, "anisotropy_energy_meV_per_magnetic_atom": -0.12, "easy_plane_at_right_angles_to": "c", "direction_is_clear_of_the_k_point_error": true, "field_that_turns_it_out_of_the_plane_T": 1.5, "spin_magnetisation_T": 0.63, "orbital_moments_μB": {"spins along c": {"Zr": -0.017, "Mn": 0.011, "Si": 0.0}, "spins along a": {"Zr": -0.015, "Mn": 0.011, "Si": -0.005}}}, "ground_state": {"method": "r²SCAN", "program": "dft", "energy_above_hull_meV_per_atom": 0, "magnetic_order": "ferromagnetic"}, "notes_on_the_results": {"notes": ["Spin–orbit coupling is added to the collinear state by second variation. In r²SCAN the spin moments within atomic spheres are Zr −0.36, Mn 3.33, Si −0.09 μB. The magnetic atoms are taken to be those of Mn.", "The spins lie in the plane at right angles to c. Along c they cost 0.121 meV per magnetic atom more, so K = −0.386 MJ/m³, to within about 0.008 from the k-points and how they are summed.", "In meV per magnetic atom, the energy along a less that along c is made of −0.099 from spin–orbit coupling in second variation with smearing, −0.001 from removing the smearing and −0.021 from the dipolar fields between the atoms (without a sample's shape). Half the change in each element's spin–orbit energy is Zr −0.089, Mn +0.006, Ge −0.019, Si +0.002. That splits what two elements cause together equally between them, and would add up to the first part if second order were exact.", "Orbital moments are means over a site's atoms, projected on orthogonalised (Löwdin) atomic orbitals, in second variation, and positive where parallel to the atom's spin.", "As a magnet it has no easy axis, and so no magnetic hardness.", "The dipolar part is summed over the spin density of the run without spin–orbit coupling. It leaves out each atom's field on itself, taking an atom to be all the points that lie nearest to it.", "In its projected form, r²SCAN sees the spin density only along the direction that is being tested, so a tilt of the spins away from that direction has no exchange field. Symmetry lets the spins cant when they lie along some of these directions. The projected form leaves out the energy of that canting, which can exceed the whole anisotropy, and reverse its sign.", "The finest k-mesh has 2,880 points. The directions' energies are summed on it by tetrahedra, which have no smearing but converge more slowly with the k-mesh. The density, the spin and orbital moments and the elements' shares have a Gaussian smearing of 0.1 eV. The PAW data and the cutoff, of 528 eV, are the defaults of the DFT code."]}, "run_times": {"this_property": ["r²SCAN single point (9 atoms, 360 k-points, spin-polarised): 25 s on 4 vCPUs (Intel Xeon).", "NumPy and SciPy, dipolar sum over the spin density: 5 s on 4 vCPUs (Intel Xeon).", "r²SCAN single point with force-theorem magnetic anisotropy, continued from the converged state (9 atoms, 360 k-points, 2,880-point k-mesh for the non-self-consistent bands, spin-polarised): 3.7 min on 4 vCPUs (Intel Xeon).", "Together these used 17 vCPU-minutes."]}}